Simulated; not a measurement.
{"material": "I4/mmm Sm₂O₂Te(103) on R-3m Bi₂Te₃(0001)", "family": "junctions of semiconductors and insulators", "design": {"substrate": "Bi2Te3", "film": "Sm2O2Te", "fit": 1}, "method": "One abrupt interface between two stoichiometric slabs in vacuum, at 0 K, with the film strained to the substrate. Indices are on the axes of each space group's standard setting. Each crystal was relaxed beforehand in r²SCAN+rVV10 in VASP. The learned potential PET-MAD ranked its faces and endings, and with D3 chose the arrangement, and but for magnetic metals and some other magnets set the film's thinning and inner displacements and each slab's far face, which DFT holds as they are. r²SCAN+rVV10 in our DFT code (PAW, 480 eV, dipole correction) relaxed up to 6 Å on each side of the interface, and the same atoms of each slab alone, for up to three pairs of endings. The values are those of the pair with the highest work of separation less the cost of its two cuts, which is the potential's less what the bare slabs gain in DFT. Band edges are those of the unstrained bulk crystals in HSE06, plus any spin–orbit shift, lined up by the atoms' potentials in each slab's middle, and followed to the interface along any field there. The spin–orbit shifts of Bi₂Te₃ are HSE06's own, on that build. They're how far the whole zone's edges move, against the mean potential, when the coupling is turned on. The spin–orbit shifts of Sm₂O₂Te are from r²SCAN in VASP.", "check_against_measurements": {"summary": "The valence offsets were compared with published measurements on 103 pairs, whatever face was measured, and the conduction offsets on 40, many of them derived from measured gaps. They were 0.91 and 0.93 eV off (root mean square). Half of the valence offsets were within 0.38 eV, but 19 missed by over 1 eV, and the worst by 3.9 eV. Sorted afterwards, those with a face that is said to be made neutral by a partly filled plane, or with a warning of a field, did no better than predicting no change, and those with a gap of over 6 eV were about 1.2 eV off. The work and the dipole are unchecked. About a fifth of the library was added after this comparison: most of its magnets, ordered alloys and semimetals, every crystal of over 24 atoms, and those with Pr, Nd or a noble gas.", "properties": {"valence offset": {"bar": "missed, with a mean error in a change of 0.92 eV, against a bar of 0.35 and 1.76 for predicting no change", "least_change_taken_as_resolved": "0.95 eV"}, "conduction offset": {"bar": "missed, with a mean error in a change of 0.70 eV, against a bar of 0.35 and 1.42 for predicting no change", "least_change_taken_as_resolved": "0.95 eV"}}}, "known_limit": "Where our DFT code holds a lanthanide's 4f shell in the core, it uses pslibrary's PAW files with an added f projector. That projector was set by agreement with VASP, so a repeat in VASP isn't wholly independent. Our DFT code often warns that a k-mesh, which is shifted off Γ, lacks the crystal's symmetry. For 107 bulk crystals with that warning, the HSE06 gaps were within 0.1 eV of VASP's. Its effect on the slabs is untested.", "warnings": ["The 4f electrons of Sm are held in the core, as for a trivalent atom, by pslibrary's PAW files with an added f projector that was set by agreement with VASP.", "Nothing tests how far the two crystals would react in time, or whether this interface could be grown. Other faces, endings or oxygen contents can give very different values."], "caution": "Some of these results are doubtful; see the notes after them.", "substrate": {"formula": "Bi2Te3", "space_group": "R-3m", "lattice_lengths_A": [4.393, 4.393, 31.582], "face": "(0001)", "cells_in_the_ending": 1, "outer_planes_before_relaxing": "Te, Bi at 1.7 Å", "on_the_relaxed_bare_face": "each element's outermost atom lies at a depth of 0.0 Å for Te and 1.7 Å for Bi", "hse06_gap_eV": 0.08, "r2scan_rvv10_gap_without_spin_orbit_coupling_eV": 0.72, "spin_orbit_coupling_included": true, "bare_ionisation_energy_eV": 5.3, "bare_electron_affinity_eV": 5.21}, "film": {"formula": "Sm2O2Te", "space_group": "I4/mmm", "lattice_lengths_A": [3.991, 3.991, 12.676], "face": "(103)", "cells_in_the_ending": 1, "outer_planes_before_relaxing": "O, Sm₂Te at 0.7 Å, O at 1.5 Å, O at 2.9 Å", "on_the_relaxed_bare_face": "each element's outermost atom lies at a depth of 0.0 Å for O, 0.7 Å for Te and 0.8 Å for Sm", "note": "The lattice lengths are the unstrained crystal's, and the bare levels the strained film's.", "hse06_gap_eV": 2.02, "r2scan_rvv10_gap_without_spin_orbit_coupling_eV": 1.81, "spin_orbit_coupling_included": true, "bare_ionisation_energy_eV": 4.5, "bare_electron_affinity_eV": 2.48}, "fit": "3 cells of Sm₂O₂Te(103) on 6 of Bi₂Te₃(0001), with [31-1] along [1-210], in 100.3 Å² and 195 atoms; the film is strained by −0.1% and −3.8% in the plane and +0.8% along its normal", "values": {"valence_offset_eV": null, "conduction_offset_eV": null, "work_of_separation_J_per_m2": 0.41, "shortest_distance_across_A": 3.1, "interface_dipole_eV": null, "alignment": null}, "standard_errors": {}, "definitions": {"valence_offset_eV": "The film's valence edge less the substrate's.", "conduction_offset_eV": "The film's conduction edge less the substrate's.", "work_of_separation_J_per_m2": "The energy to part the interface into two relaxed slabs, with the film still strained.", "shortest_distance_across_A": "The shortest distance between an atom of the substrate and one of the film.", "interface_dipole_eV": "How far joining raises the film's levels against the substrate's, from where a common vacuum level puts them."}, "search": ["the learned potential PET-MAD, with D3's dispersion, relaxed 32 placings, and has a work of separation of 0.50 J/m² for this one", "Bi₂Te₃ ends, before relaxing and in one cell of its face, in Te, Bi at 1.7 Å", "Sm₂O₂Te ends, before relaxing and in one cell of its face, in O, Sm₂Te at 0.7 Å, O at 1.5 Å, O at 2.9 Å", "the potential has no spin, and was given Y in place of Sm"], "other_endings": [], "bonding": "shortest distance across 3.10 Å (O–Te, the film's atom first); contacts within 1.17 times their covalent radii and 0.7 Å of both atoms' shortest: Sm–Te 6.0 per nm² at 3.38–3.81 Å", "structure": {"cell_A": [[-8.786, 0.0, 0.0], [2.197, -11.414, 0.0], [0.0, 0.0, 64.0]], "symbols": "Te Bi Te Bi Te Te Bi Te Bi Te Te Bi Te Bi Te Te Bi Te Bi Te Te Bi Te Bi Te Te Bi Te Bi Te Te Bi Te Bi Te Te Bi Te Bi Te Te Bi Te Bi Te Te Bi Te Bi Te Te Bi Te Bi Te Te Bi Te Bi Te Te Bi Te Bi Te Te Bi Te Bi Te Te Bi Te Bi Te Te Bi Te Bi Te Te Bi Te Bi Te Te Bi Te Bi Te O Sm Te Sm O O Sm Te Sm O O Sm Te Sm O O Sm Te Sm O O Sm Te Sm O O Sm Te Sm O O Sm Te Sm O O Sm Te Sm O O Sm Te Sm O O Sm Te Sm O O Sm Te Sm O O Sm Te Sm O O Sm Te Sm O O Sm Te Sm O O Sm Te Sm O O Sm Te Sm O O Sm Te Sm O O Sm Te Sm O O Sm Te Sm O O Sm Te Sm O O Sm Te Sm O", "substrate_atoms": 90, "positions_from_the_learned_potential_A": [[-4.39, -7.6, 7.21], [-2.19, -6.34, 8.92], [-4.39, -5.07, 10.98], [-4.39, -7.61, 13.02], [-2.2, -6.34, 14.74], [-4.39, -5.07, 17.75], [-2.2, -3.8, 19.47], [-2.2, -6.34, 21.51], [-4.39, -5.07, 23.54], [-2.2, -3.8, 25.26], [-2.2, -6.34, 28.28], [-4.39, -5.07, 29.99], [-4.4, -7.64, 32.08], [-2.19, -6.41, 34.08], [-4.47, -5.15, 35.84], [-6.58, -3.8, 7.21], [-4.39, -2.53, 8.92], [-6.59, -1.26, 10.98], [-6.59, -3.8, 13.02], [-4.39, -2.54, 14.74], [-6.59, -1.27, 17.75], [-4.39, -0.0, 19.47], [-4.39, -2.54, 21.51], [-6.59, -1.27, 23.54], [-4.39, -0.0, 25.26], [-4.39, -2.54, 28.28], [-6.59, -1.27, 29.99], [-6.61, -3.8, 32.06], [-4.46, -2.62, 34.11], [-6.68, -1.29, 35.82], [0.01, -7.6, 7.21], [-6.58, -6.34, 8.92], [0.0, -5.07, 10.98], [0.0, -7.61, 13.02], [-6.59, -6.34, 14.74], [0.0, -5.07, 17.75], [-6.59, -3.8, 19.47], [-6.59, -6.34, 21.51], [0.0, -5.07, 23.54], [-6.59, -3.8, 25.26], [-6.59, -6.34, 28.28], [-0.0, -5.07, 29.99], [-0.04, -7.61, 32.05], [-6.54, -6.34, 34.01], [-0.02, -5.02, 35.69], [-2.19, -3.8, 7.21], [0.01, -2.53, 8.92], [-2.19, -1.26, 10.98], [-2.2, -3.8, 13.02], [-0.0, -2.54, 14.74], [-2.2, -1.27, 17.75], [-0.0, -0.0, 19.47], [-0.0, -2.54, 21.51], [-2.2, -1.27, 23.54], [-0.0, -0.0, 25.26], [0.0, -2.54, 28.28], [-2.2, -1.27, 29.99], [-2.26, -3.8, 32.08], [-0.07, -2.51, 34.08], [-2.27, -1.27, 35.78], [-2.19, -11.41, 7.21], [0.01, -10.14, 8.92], [-2.19, -8.87, 10.98], [-2.2, -11.41, 13.02], [-0.0, -10.15, 14.74], [-2.2, -8.88, 17.75], [-0.0, -7.61, 19.47], [-0.0, -10.15, 21.51], [-2.2, -8.88, 23.54], [-0.0, -7.61, 25.26], [0.0, -10.15, 28.28], [-2.2, -8.88, 29.99], [-4.36, -0.01, 32.11], [-0.0, -10.15, 34.11], [-2.08, -8.87, 35.85], [-6.58, -11.41, 7.21], [-4.39, -10.14, 8.92], [-6.59, -8.87, 10.98], [-6.59, -11.41, 13.02], [-4.39, -10.15, 14.74], [-6.59, -8.88, 17.75], [-4.39, -7.61, 19.47], [-4.39, -10.15, 21.51], [-6.59, -8.88, 23.54], [-4.39, -7.61, 25.26], [-4.39, -10.15, 28.28], [-6.59, -8.88, 29.99], [-6.52, -11.36, 32.04], [-4.35, -10.13, 34.07], [-6.5, -8.81, 35.79], [1.06, -8.62, 56.79], [-1.02, -9.03, 56.02], [-4.07, -7.67, 56.13], [-6.59, -10.38, 56.07], [0.15, -10.77, 55.35], [-1.49, -9.13, 53.9], [-3.62, -9.57, 53.36], [-6.75, -8.29, 53.31], [-0.39, -10.89, 53.14], [-3.21, -7.52, 52.53], [-4.19, -9.69, 51.21], [-6.27, -10.02, 50.57], [-0.64, -8.87, 50.46], [-3.79, -7.73, 50.36], [-5.88, -8.05, 49.72], [1.95, -10.29, 48.28], [-0.13, -10.61, 47.64], [-3.28, -9.47, 47.54], [-6.44, -8.33, 47.43], [0.26, -8.65, 46.79], [-0.69, -10.89, 45.36], [-3.51, -7.41, 44.72], [-5.93, -10.07, 44.61], [-0.3, -8.92, 44.51], [-2.39, -9.25, 43.87], [-4.11, -7.61, 42.55], [-6.19, -8.05, 41.89], [0.19, -10.67, 41.8], [-2.98, -9.37, 41.72], [-5.08, -9.81, 41.12], [-6.73, -8.19, 39.71], [-0.04, -8.6, 39.03], [-2.47, -11.17, 39.02], [-5.61, -9.93, 38.97], [1.07, -10.35, 38.36], [0.33, -4.82, 56.79], [-1.75, -5.23, 56.02], [-4.8, -3.86, 56.13], [-7.32, -6.58, 56.07], [-0.58, -6.97, 55.35], [-2.22, -5.33, 53.9], [-4.35, -5.77, 53.36], [-7.48, -4.49, 53.31], [-1.12, -7.08, 53.14], [-3.94, -3.71, 52.53], [-4.92, -5.89, 51.21], [-7.01, -6.21, 50.57], [-1.37, -5.06, 50.46], [-4.52, -3.92, 50.36], [-6.61, -4.25, 49.72], [1.22, -6.49, 48.28], [-0.87, -6.81, 47.64], [-4.02, -5.66, 47.54], [-7.17, -4.52, 47.43], [-0.47, -4.84, 46.79], [-1.43, -7.08, 45.36], [-4.25, -3.6, 44.72], [-6.66, -6.26, 44.61], [-1.03, -5.12, 44.51], [-3.12, -5.44, 43.87], [-4.84, -3.81, 42.54], [-6.91, -4.25, 41.87], [-0.54, -6.86, 41.79], [-3.7, -5.56, 41.72], [-5.81, -6.0, 41.11], [-7.43, -4.37, 39.65], [-0.72, -4.76, 38.98], [-3.23, -7.37, 39.03], [-6.32, -6.15, 38.96], [0.38, -6.58, 38.37], [-0.4, -1.01, 56.79], [-2.48, -1.42, 56.02], [-5.54, -0.06, 56.13], [-8.05, -2.77, 56.07], [-1.31, -3.16, 55.35], [-2.95, -1.52, 53.9], [-5.08, -1.96, 53.36], [-8.21, -0.68, 53.31], [-1.86, -3.28, 53.14], [-2.48, -11.32, 52.53], [-5.65, -2.08, 51.21], [-7.74, -2.41, 50.57], [-2.1, -1.26, 50.46], [-5.26, -0.12, 50.36], [-7.34, -0.44, 49.72], [0.49, -2.68, 48.28], [-1.6, -3.0, 47.64], [-4.75, -1.86, 47.54], [-7.9, -0.72, 47.43], [-1.2, -1.04, 46.79], [-2.16, -3.28, 45.36], [-2.78, -11.21, 44.72], [-7.4, -2.46, 44.61], [-1.76, -1.32, 44.51], [-3.85, -1.64, 43.87], [-5.58, -0.01, 42.55], [-7.65, -0.44, 41.88], [-1.25, -3.06, 41.8], [-4.43, -1.75, 41.72], [-6.54, -2.2, 41.12], [-8.19, -0.56, 39.69], [-1.5, -0.99, 39.0], [-3.88, -3.52, 39.06], [-7.05, -2.29, 38.96], [-0.34, -2.72, 38.35]], "relaxed_positions_A": [[-4.39, -7.6, 7.21], [-2.19, -6.34, 8.92], [-4.39, -5.07, 10.98], [-4.39, -7.61, 13.02], [-2.2, -6.34, 14.74], [-4.39, -5.07, 17.75], [-2.2, -3.8, 19.47], [-2.2, -6.34, 21.51], [-4.39, -5.07, 23.54], [-2.2, -3.8, 25.26], [-2.2, -6.34, 28.28], [-4.39, -5.07, 29.99], [-4.39, -7.63, 32.05], [-2.18, -6.41, 34.08], [-4.42, -5.13, 35.84], [-6.58, -3.8, 7.21], [-4.39, -2.53, 8.92], [-6.59, -1.26, 10.98], [-6.59, -3.8, 13.02], [-4.39, -2.54, 14.74], [-6.59, -1.27, 17.75], [-4.39, 0.0, 19.47], [-4.39, -2.54, 21.51], [-6.59, -1.27, 23.54], [-4.39, 0.0, 25.26], [-4.39, -2.54, 28.28], [-6.59, -1.27, 29.99], [-6.6, -3.79, 32.02], [-4.43, -2.61, 34.09], [-6.65, -1.27, 35.78], [0.01, -7.6, 7.21], [-6.58, -6.34, 8.92], [0.0, -5.07, 10.98], [0.0, -7.61, 13.02], [-6.59, -6.34, 14.74], [0.0, -5.07, 17.75], [-6.59, -3.8, 19.47], [-6.59, -6.34, 21.51], [0.0, -5.07, 23.54], [-6.59, -3.8, 25.26], [-6.59, -6.34, 28.28], [0.0, -5.07, 29.99], [-0.03, -7.6, 32.02], [-6.52, -6.33, 34.01], [-0.0, -5.01, 35.68], [-2.19, -3.8, 7.21], [0.01, -2.53, 8.92], [-2.19, -1.26, 10.98], [-2.2, -3.8, 13.02], [0.0, -2.54, 14.74], [-2.2, -1.27, 17.75], [0.0, 0.0, 19.47], [0.0, -2.54, 21.51], [-2.2, -1.27, 23.54], [0.0, 0.0, 25.26], [0.0, -2.54, 28.28], [-2.2, -1.27, 29.99], [-2.24, -3.8, 32.04], [-0.05, -2.51, 34.05], [-2.25, -1.27, 35.75], [-2.19, -11.41, 7.21], [0.01, -10.14, 8.92], [-2.19, -8.87, 10.98], [-2.2, -11.41, 13.02], [0.0, -10.15, 14.74], [-2.2, -8.88, 17.75], [0.0, -7.61, 19.47], [0.0, -10.15, 21.51], [-2.2, -8.88, 23.54], [0.0, -7.61, 25.26], [0.0, -10.15, 28.28], [-2.2, -8.88, 29.99], [-4.37, -0.0, 32.08], [-0.04, -10.14, 34.09], [-2.13, -8.89, 35.86], [-6.58, -11.41, 7.21], [-4.39, -10.14, 8.92], [-6.59, -8.87, 10.98], [-6.59, -11.41, 13.02], [-4.39, -10.15, 14.74], [-6.59, -8.88, 17.75], [-4.39, -7.61, 19.47], [-4.39, -10.15, 21.51], [-6.59, -8.88, 23.54], [-4.39, -7.61, 25.26], [-4.39, -10.15, 28.28], [-6.59, -8.88, 29.99], [-6.54, -11.36, 32.02], [-4.37, -10.12, 34.05], [-6.53, -8.8, 35.77], [1.08, -8.64, 57.06], [-1.0, -9.05, 56.28], [-4.05, -7.68, 56.4], [-6.57, -10.4, 56.33], [0.17, -10.79, 55.61], [-1.47, -9.15, 54.17], [-3.6, -9.59, 53.63], [-6.73, -8.31, 53.58], [-0.37, -10.9, 53.4], [-3.19, -7.53, 52.8], [-4.17, -9.71, 51.47], [-6.25, -10.03, 50.83], [-0.62, -8.88, 50.73], [-3.77, -7.74, 50.62], [-5.86, -8.07, 49.98], [1.97, -10.31, 48.55], [-0.12, -10.63, 47.91], [-3.27, -9.48, 47.8], [-6.42, -8.34, 47.7], [0.28, -8.66, 47.06], [-0.67, -10.9, 45.62], [-3.49, -7.42, 44.98], [-5.91, -10.08, 44.88], [-0.28, -8.94, 44.77], [-2.37, -9.26, 44.13], [-4.09, -7.63, 42.72], [-6.23, -8.09, 42.06], [0.19, -10.65, 41.93], [-2.91, -9.37, 41.86], [-5.06, -9.83, 41.23], [-6.75, -8.21, 39.79], [-0.08, -8.65, 39.05], [-2.47, -11.22, 39.0], [-5.54, -9.94, 39.01], [1.1, -10.39, 38.31], [0.35, -4.83, 57.06], [-1.73, -5.24, 56.28], [-4.79, -3.88, 56.4], [-7.3, -6.59, 56.33], [-0.56, -6.98, 55.61], [-2.2, -5.34, 54.17], [-4.33, -5.78, 53.63], [-7.46, -4.5, 53.58], [-1.1, -7.1, 53.4], [-3.92, -3.73, 52.8], [-4.9, -5.9, 51.47], [-6.99, -6.23, 50.83], [-1.35, -5.08, 50.73], [-4.51, -3.94, 50.62], [-6.59, -4.26, 49.98], [1.24, -6.5, 48.55], [-0.85, -6.82, 47.91], [-4.0, -5.68, 47.8], [-7.15, -4.54, 47.7], [-0.45, -4.86, 47.06], [-1.41, -7.1, 45.62], [-4.23, -3.62, 44.98], [-6.65, -6.28, 44.88], [-1.01, -5.14, 44.77], [-3.1, -5.46, 44.13], [-4.82, -3.83, 42.72], [-6.96, -4.28, 42.05], [-0.55, -6.85, 41.91], [-3.64, -5.57, 41.86], [-5.79, -6.03, 41.22], [-7.46, -4.41, 39.75], [-0.79, -4.82, 39.01], [-3.22, -7.4, 39.01], [-6.26, -6.16, 39.01], [0.38, -6.61, 38.31], [-0.38, -1.03, 57.06], [-2.47, -1.44, 56.28], [-5.52, -0.08, 56.4], [-8.04, -2.79, 56.33], [-1.29, -3.18, 55.61], [-2.93, -1.54, 54.17], [-5.06, -1.98, 53.63], [-8.2, -0.7, 53.58], [-1.84, -3.29, 53.4], [-2.46, -11.34, 52.8], [-5.63, -2.1, 51.47], [-7.72, -2.42, 50.83], [-2.08, -1.28, 50.73], [-5.24, -0.13, 50.62], [-7.32, -0.46, 49.98], [0.51, -2.7, 48.55], [-1.58, -3.02, 47.91], [-4.73, -1.87, 47.8], [-7.88, -0.73, 47.7], [-1.19, -1.06, 47.06], [-2.14, -3.3, 45.62], [-2.76, -11.23, 44.98], [-7.38, -2.47, 44.88], [-1.75, -1.33, 44.77], [-3.83, -1.65, 44.13], [-5.55, -0.02, 42.72], [-7.7, -0.48, 42.06], [-1.26, -3.05, 41.93], [-4.37, -1.76, 41.86], [-6.52, -2.22, 41.24], [-8.21, -0.59, 39.79], [-1.55, -1.04, 39.05], [-3.9, -3.58, 39.08], [-7.0, -2.32, 39.02], [-0.33, -2.75, 38.3]], "largest_force_eV_per_A": 0.07}, "notes_on_the_results": {"warnings": ["Spin–orbit coupling may close or invert Bi₂Te₃'s gap, so its edges may be out by a few tenths of an eV.", "The slab of Sm₂O₂Te carries a field. The values are less sure for that.", "In the slab of Sm₂O₂Te, the elements' potentials have shifted from the bulk's by amounts that differ by 0.49 eV, and their mean places its edges.", "The comparison with measurements had no search of the whole zone, and took every spin–orbit shift from r²SCAN, so it doesn't test how the edges of Bi₂Te₃ are found here."], "why_null": "Values of valence_offset_eV, conduction_offset_eV, interface_dipole_eV and alignment that aren't known to be sound are left out."}, "run_times": ["structure search with the learned potential PET-MAD and D3 (195 atoms): 229 s on 16 vCPUs (AMD EPYC).", "r²SCAN+rVV10 potentials and edges of a bulk crystal in our DFT code, 2 runs (5 atoms): 7 to 14 s each on 16 vCPUs (AMD EPYC, Intel Xeon).", "HSE06 band edges of a bulk crystal in our DFT code (5 atoms): 10 s on 16 vCPUs (AMD EPYC).", "HSE06 band edges of a bulk crystal in our DFT code (5 atoms): 119 s on 16 vCPUs (AMD EPYC).", "r²SCAN+rVV10 relaxation of a slab in our DFT code, 3 runs (90 to 195 atoms): 44 to 2,342 s each on 16 vCPUs (AMD EPYC, Intel Xeon).", "r²SCAN+rVV10 single point of a slab in our DFT code (195 atoms): 534 s on 60 vCPUs (AMD EPYC).", "r²SCAN+rVV10 single point of a slab in our DFT code, 2 runs (90 to 105 atoms): 69 to 115 s each on 16 vCPUs (AMD EPYC).", "HSE06 band edges of Bi₂Te₃, at listed points and over the zone, in our DFT code (5 atoms): 14 s on 16 vCPUs (AMD EPYC).", "HSE06 band edges of Bi₂Te₃ over the zone, without and with spin–orbit coupling, each started from r²SCAN, in our DFT code (5 atoms): 174 s on 16 vCPUs (Intel Xeon).", "HSE06 band edges of Sm₂O₂Te, at listed points and over the zone, in our DFT code (5 atoms): 12 s on 16 vCPUs (AMD EPYC)."]}